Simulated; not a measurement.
{"material": "Im-3m Fe(110) on Pnma LaCrO₃(100)", "family": "metals on semiconductors and insulators", "design": {"substrate": "LaCrO3", "film": "Fe", "fit": 1}, "method": "One abrupt interface between two stoichiometric slabs in vacuum, at 0 K, with the film strained to the substrate. Indices are on the axes of each space group's standard setting. Each crystal was relaxed beforehand in r²SCAN+rVV10 in VASP. The learned potential PET-MAD ranked its faces and endings, and with D3 chose the arrangement, and but for magnetic metals and some other magnets set the film's thinning and inner displacements and each slab's far face, which DFT holds as they are. r²SCAN+rVV10 in our DFT code (PAW, 480 eV, dipole correction) relaxed up to 6 Å on each side of the interface, and the same atoms of each slab alone, for up to three pairs of endings. The values are those of the pair with the highest work of separation less the cost of its two cuts, which is the potential's less what the bare slabs gain in DFT. Band edges are those of the unstrained bulk crystals in HSE06, plus any spin–orbit shift from r²SCAN in VASP, lined up by the atoms' potentials in each slab's middle, and followed to the interface along any field there.", "check_against_measurements": {"summary": "The barriers were compared with published measurements on 249 pairs, whatever face was measured and with a pair's two barriers related by its measured gap, and were 0.45 eV off for electrons and 0.53 for holes (root mean square), with the largest misses on wide gaps. Their differences between two substrates under one metal beat predicting none, though for electrons only narrowly without the gaps of over 5 eV, but those between two metals on one substrate didn't: they were 0.44 eV off against 0.38, though 70% of those measured at 0.2 eV or more had the right sign. The works were compared with those of 62 pairs, mostly from liquid drops on ceramics or glass and then raised by 28% (the median by which the solid metals' calculated surface energies exceed their liquids' measured surface tensions), and were 0.76 J/m² too high on average, most of all on nitrides, SiC and diamond, and their differences were worse than predicting none (1.04 against 0.54 J/m²). The dipole is unchecked. Where two metals' barriers were calculated to differ by 0.65 eV or more, the measured difference was typically a third of that, so a ranking of metals is the calculation's, and may not hold in real contacts. The 25 electron barriers that were calculated at 0.6 eV or less, with 1.5 eV or more for holes, were 0.5 eV too low on average. About a fifth of the library was added after this comparison: most of its magnets, ordered alloys and semimetals, every crystal of over 24 atoms, and those with Pr, Nd or a noble gas. Eleven electron barriers with those metals, seven of them Cr's, were then 0.77 eV off, or 0.43 without Cr on BN, which was 2.2 eV too low. Three more were stopped unfinished.", "properties": {"electron barrier": {"bar": "missed, with an error in a change of substrate of 0.63 eV, against a bar of 0.40 and 1.31 for predicting no change", "least_change_taken_as_resolved": "0.65 eV"}, "hole barrier": {"bar": "missed, with an error in a change of substrate of 0.80 eV, against a bar of 0.40 and 1.71 for predicting no change", "least_change_taken_as_resolved": "0.8 eV"}}, "failed": {"a barrier's change between two metals on one substrate": "an error of 0.44 eV, against a bar of 0.40 and 0.38 for predicting no change", "work of separation": "an error in a change of 1.04 J/m², against a bar of 0.45 and 0.54 for predicting no change"}}, "known_limit": "Against measurements of liquid metals on crystals with a gap, this method's works of separation did worse than predicting no change. They are those of ideal, clean faces, and can be many times the measured ones, above all on diamond, SiC and nitrides.", "warnings": ["HSE06 can miss a magnet's gap by over 1 eV. It makes those of iron(III)'s and chromium(III)'s oxides too wide, and those of manganese(II)'s compounds too narrow.", "Only one relative direction of the two magnets' spins was tried.", "Nothing tests how far the two crystals would react in time, or whether this interface could be grown. Other faces, endings or oxygen contents can give very different values."], "caution": "Some of these results are doubtful; see the notes after them.", "substrate": {"formula": "LaCrO3", "space_group": "Pnma", "lattice_lengths_A": [5.47, 7.74, 5.513], "face": "(100)", "cells_in_the_ending": 1, "outer_planes_before_relaxing": "O₂, La₂Cr₂O₂ at 1.5 Å, O₄ at 2.9 Å (the cut goes through a plane of O₄, and leaves it partly filled, with O₂)", "on_the_relaxed_bare_face": "each element's outermost atom lies at a depth of 0.0 Å for O, 0.9 Å for La and 1.0 Å for Cr", "space_group_note": "The group is that without the spins. The cell was relaxed in a magnetic order of lower symmetry.", "hse06_gap_eV": 4.41, "r2scan_rvv10_gap_without_spin_orbit_coupling_eV": 2.45, "spin_orbit_coupling_included": false, "bare_ionisation_energy_eV": 6.27, "bare_electron_affinity_eV": 1.86}, "film": {"formula": "Fe", "space_group": "Im-3m", "lattice_lengths_A": [2.855, 2.855, 2.855], "face": "(110)", "cells_in_the_ending": 1, "outer_planes_before_relaxing": "Fe, Fe at 2.0 Å", "note": "The lattice lengths are the unstrained crystal's, and the bare levels the strained film's.", "bare_work_function_eV": 5.14}, "fit": "8 cells of Fe(110) on 1 of LaCrO₃(100), with [001] along [001], in 42.7 Å² and 118 atoms; the film is strained by −3.5% and −4.2% in the plane and +4.2% along its normal", "values": {"electron_barrier_eV": 1.7, "hole_barrier_eV": 2.71, "work_of_separation_J_per_m2": 2.03, "shortest_distance_across_A": 1.9, "interface_dipole_eV": 1.59}, "standard_errors": {"work_of_separation_J_per_m2": 0.05, "interface_dipole_eV": 0.04}, "definitions": {"electron_barrier_eV": "The substrate's conduction edge less the Fermi level.", "hole_barrier_eV": "The Fermi level less the substrate's valence edge.", "work_of_separation_J_per_m2": "The energy to part the interface into two relaxed slabs, with the film still strained.", "shortest_distance_across_A": "The shortest distance between an atom of the substrate and one of the film.", "interface_dipole_eV": "How far joining raises the film's levels against the substrate's, from where a common vacuum level puts them.", "standard_errors": "Rough allowances for tied endings, a field in a slab, charge in r²SCAN's bands or a semimetal's gap on the k-mesh. They aren't statistical, and leave out the method's own error."}, "search": ["the learned potential PET-MAD, with D3's dispersion, relaxed 32 placings of 2 pairs of endings, and has a work of separation of 2.91 J/m² for this one", "LaCrO₃ ends, before relaxing and in one cell of its face, in O₂, La₂Cr₂O₂ at 1.5 Å, O₄ at 2.9 Å (the cut goes through a plane of O₄, and leaves it partly filled, with O₂)", "the potential has no spin, and was given Ga in place of Cr and Cr in place of Fe", "in the search, ferromagnetic Fe kept its bulk's structure throughout"], "other_endings": ["in the same DFT with LaCrO₃ ending in O₂, La₂Cr₂O₂ at 1.2 Å, O₄ at 2.6 Å (the cut goes through a plane of O₄, and leaves it partly filled, with O₂), which ranks 0.08 J/m² behind: electron barrier 1.69 eV, hole barrier 2.71 eV, dipole +1.51 eV and work of separation 1.94 J/m², with a bare ionisation energy of 6.35 eV for LaCrO₃ and Fe–O nearest across (its joined cell's furthest atom, of O, moved 1.07 Å; less sure, for the start of a reaction or of mixing)", "another pair of endings ties with the first, in this ranking or in the potential's alone, so its values could have come first"], "bonding": "shortest distance across 1.90 Å (Fe–O, the film's atom first); contacts within 1.17 times their covalent radii and 0.7 Å of both atoms' shortest: Fe–O 9.4 per nm² at 1.90–2.04 Å, Fe–La 4.7 per nm² at 2.98–3.02 Å, Fe–Cr 2.3 per nm² at 3.01 Å", "magnetism": ["bulk LaCrO₃ is antiferromagnetic, with 2.7 µB on Cr, which came lowest from 4 collinear starts in VASP's r²SCAN before it was relaxed, by 28 meV for each magnetic atom; longer and non-collinear orders weren't tried, and the real crystal's may differ", "in our DFT code's spheres, which differ from VASP's, its magnetic atoms nearest the interface have 2.4 to 2.8 µB on Cr, against 2.2 µB on Cr at the bare face; inside the slab they have 2.3 µB on Cr", "LaCrO₃'s cells are counted as magnetic ones, and its slab's moments needn't cancel", "LaCrO₃'s edges leave out spin–orbit coupling", "with spins started as in the bulk, the joined cell has 126.0 µB, and its parts 127.5"], "moments_of_the_structures_atoms_bohr_magnetons": [-0.03, 0.04, -0.0, -0.02, 2.21, -2.21, -0.03, 0.0, -0.0, 0.03, 0.03, -0.0, -0.0, -0.01, -2.28, 2.26, -0.01, -0.0, -0.01, -0.01, 0.0, 0.0, -0.0, 0.0, 2.32, -2.28, 0.0, -0.0, 0.0, 0.0, -0.0, -0.0, 0.0, -0.0, -2.32, 2.32, -0.0, -0.0, 0.0, -0.0, -0.0, 0.0, -0.0, 0.0, 2.32, -2.3, 0.0, -0.0, 0.0, -0.0, -0.0, -0.0, 0.0, -0.0, -2.29, 2.27, -0.0, 0.0, 0.01, -0.01, -0.0, 0.0, -0.01, 0.02, 2.35, -2.79, 0.05, -0.01, 0.1, 0.09, 2.88, 2.72, 2.68, 2.66, 2.61, 2.86, 2.89, 2.73, 2.67, 2.67, 2.57, 2.55, 2.87, 2.73, 2.7, 2.69, 2.75, 2.86, 2.87, 2.73, 2.7, 2.67, 2.73, 2.52, 2.88, 2.73, 2.69, 2.67, 2.71, 2.92, 2.87, 2.73, 2.72, 2.67, 2.75, 2.5, 2.88, 2.73, 2.69, 2.69, 2.69, 2.77, 2.88, 2.73, 2.69, 2.68, 2.67, 2.76], "structure": {"cell_A": [[5.513, 0.0, 0.0], [0.0, 7.74, 0.0], [0.0, 0.0, 44.8]], "symbols": "O O La O Cr Cr O La O O O O La O Cr Cr O La O O O O La O Cr Cr O La O O O O La O Cr Cr O La O O O O La O Cr Cr O La O O O O La O Cr Cr O La O O O O La O Cr Cr O La O O Fe Fe Fe Fe Fe Fe Fe Fe Fe Fe Fe Fe Fe Fe Fe Fe Fe Fe Fe Fe Fe Fe Fe Fe Fe Fe Fe Fe Fe Fe Fe Fe Fe Fe Fe Fe Fe Fe Fe Fe Fe Fe Fe Fe Fe Fe Fe Fe", "substrate_atoms": 70, "positions_from_the_learned_potential_A": [[1.98, 0.02, 7.08], [3.78, 3.85, 7.13], [2.88, 5.9, 8.11], [0.19, 1.94, 8.07], [5.34, 3.88, 8.15], [0.36, 0.04, 8.07], [5.3, 5.97, 8.03], [2.79, 2.01, 8.16], [1.26, 7.55, 9.69], [1.5, 4.11, 9.11], [4.06, 0.25, 9.45], [4.35, 3.71, 9.77], [0.02, 5.82, 10.78], [2.39, 1.99, 10.81], [2.77, 3.88, 10.89], [2.74, 0.04, 10.88], [3.07, 5.81, 10.87], [5.48, 1.87, 10.92], [1.3, 7.46, 12.22], [1.24, 4.16, 12.07], [4.0, 0.29, 12.38], [4.0, 3.58, 12.38], [2.73, 5.8, 13.51], [0.38, 1.94, 13.58], [0.0, 3.87, 13.62], [0.0, 0.0, 13.62], [5.13, 5.8, 13.66], [2.78, 1.94, 13.73], [1.51, 7.45, 14.86], [1.51, 4.16, 14.86], [4.27, 0.29, 15.12], [4.27, 3.58, 15.12], [0.03, 5.8, 16.24], [2.37, 1.94, 16.31], [2.76, 3.87, 16.35], [2.76, 0.0, 16.35], [3.14, 5.8, 16.4], [5.49, 1.94, 16.47], [1.25, 7.45, 17.59], [1.25, 4.16, 17.59], [4.0, 0.29, 17.85], [4.0, 3.58, 17.85], [2.73, 5.8, 18.98], [0.38, 1.94, 19.05], [0.0, 3.87, 19.09], [0.0, 0.0, 19.09], [5.13, 5.8, 19.13], [2.78, 1.94, 19.2], [1.46, 7.47, 20.4], [1.47, 4.13, 20.39], [4.25, 0.28, 20.58], [4.26, 3.59, 20.58], [0.05, 5.81, 21.81], [2.45, 1.93, 21.81], [2.78, 3.88, 21.8], [2.78, 7.72, 21.8], [3.12, 5.8, 21.82], [5.5, 1.94, 21.93], [1.4, 7.56, 23.23], [1.36, 4.06, 23.2], [4.13, 0.2, 23.29], [4.08, 3.67, 23.32], [2.8, 5.73, 24.31], [0.28, 1.96, 24.41], [5.51, 3.92, 24.72], [5.5, 0.02, 24.72], [5.25, 5.83, 24.34], [2.7, 1.86, 24.34], [2.75, 3.78, 25.9], [2.75, 7.64, 25.9], [5.51, 4.3, 37.72], [4.13, 4.3, 35.62], [5.51, 4.3, 33.51], [4.13, 4.3, 31.41], [5.51, 4.3, 29.31], [4.13, 4.3, 27.2], [5.51, 0.43, 37.72], [4.13, 0.43, 35.62], [5.51, 0.43, 33.51], [4.13, 0.43, 31.41], [5.51, 0.43, 29.31], [4.13, 0.43, 27.2], [1.38, 6.23, 37.72], [5.51, 6.23, 35.62], [1.38, 6.23, 33.51], [5.51, 6.23, 31.41], [1.38, 6.23, 29.31], [5.51, 6.23, 27.2], [2.75, 4.3, 37.72], [1.38, 4.3, 35.62], [2.75, 4.3, 33.51], [1.38, 4.3, 31.41], [2.75, 4.3, 29.31], [1.38, 4.3, 27.2], [1.38, 2.36, 37.72], [5.51, 2.36, 35.62], [1.38, 2.36, 33.51], [5.51, 2.36, 31.41], [1.38, 2.36, 29.31], [5.51, 2.36, 27.2], [2.75, 0.43, 37.72], [1.38, 0.43, 35.62], [2.75, 0.43, 33.51], [1.38, 0.43, 31.41], [2.75, 0.43, 29.31], [1.38, 0.43, 27.2], [4.13, 6.23, 37.72], [2.75, 6.23, 35.62], [4.13, 6.23, 33.51], [2.75, 6.23, 31.41], [4.13, 6.23, 29.31], [2.75, 6.23, 27.2], [4.13, 2.36, 37.72], [2.75, 2.36, 35.62], [4.13, 2.36, 33.51], [2.75, 2.36, 31.41], [4.13, 2.36, 29.31], [2.75, 2.36, 27.2]], "relaxed_positions_A": [[1.98, 0.02, 7.08], [3.78, 3.85, 7.13], [2.88, 5.9, 8.11], [0.19, 1.94, 8.07], [5.34, 3.88, 8.15], [0.36, 0.04, 8.07], [5.3, 5.97, 8.03], [2.79, 2.01, 8.16], [1.26, 7.55, 9.69], [1.5, 4.11, 9.11], [4.06, 0.25, 9.45], [4.35, 3.71, 9.77], [0.02, 5.82, 10.78], [2.39, 1.99, 10.81], [2.77, 3.88, 10.89], [2.74, 0.04, 10.88], [3.07, 5.81, 10.87], [5.48, 1.87, 10.92], [1.3, 7.46, 12.22], [1.24, 4.16, 12.07], [4.0, 0.29, 12.38], [4.0, 3.58, 12.38], [2.73, 5.8, 13.51], [0.38, 1.94, 13.58], [0.0, 3.87, 13.62], [0.0, 0.0, 13.62], [5.13, 5.8, 13.66], [2.78, 1.94, 13.73], [1.51, 7.45, 14.86], [1.51, 4.16, 14.86], [4.27, 0.29, 15.12], [4.27, 3.58, 15.12], [0.03, 5.8, 16.24], [2.37, 1.94, 16.31], [2.76, 3.87, 16.35], [2.76, 0.0, 16.35], [3.14, 5.8, 16.4], [5.49, 1.94, 16.47], [1.25, 7.45, 17.59], [1.25, 4.16, 17.59], [4.0, 0.29, 17.85], [4.0, 3.58, 17.85], [2.73, 5.8, 18.98], [0.38, 1.94, 19.05], [0.0, 3.87, 19.09], [0.0, 0.0, 19.09], [5.13, 5.8, 19.13], [2.78, 1.94, 19.2], [1.49, 7.48, 20.33], [1.53, 4.12, 20.31], [4.26, 0.28, 20.57], [4.28, 3.58, 20.61], [0.03, 5.83, 21.71], [2.42, 1.93, 21.84], [2.76, 3.88, 21.81], [2.75, 7.72, 21.81], [3.11, 5.8, 21.76], [5.48, 1.9, 21.95], [1.28, 7.45, 23.09], [1.22, 4.15, 23.02], [4.02, 0.14, 23.29], [4.0, 3.74, 23.39], [2.75, 5.81, 24.32], [0.25, 1.93, 24.41], [5.58, 3.86, 24.64], [5.44, 0.02, 24.8], [5.27, 5.8, 24.87], [2.71, 1.9, 24.42], [1.88, 3.95, 25.66], [2.29, 7.68, 25.87], [5.07, 3.8, 37.63], [3.69, 3.8, 35.53], [5.07, 3.8, 33.43], [3.7, 3.81, 31.36], [5.07, 3.8, 29.28], [3.71, 3.8, 27.18], [5.07, -0.07, 37.63], [3.69, -0.07, 35.53], [5.07, -0.07, 33.43], [3.71, -0.07, 31.35], [5.07, -0.06, 29.25], [3.72, -0.05, 27.19], [0.94, 5.74, 37.63], [5.07, 5.74, 35.53], [0.94, 5.74, 33.43], [5.07, 5.74, 31.35], [0.92, 5.74, 29.27], [5.07, 5.76, 26.9], [2.32, 3.8, 37.63], [0.94, 3.8, 35.53], [2.32, 3.8, 33.43], [0.93, 3.81, 31.36], [2.32, 3.81, 29.31], [0.9, 3.8, 27.28], [0.94, 1.87, 37.63], [5.07, 1.87, 35.53], [0.94, 1.87, 33.43], [5.07, 1.87, 31.37], [0.92, 1.87, 29.33], [5.07, 1.88, 27.14], [2.32, -0.07, 37.63], [0.94, -0.07, 35.53], [2.32, -0.07, 33.43], [0.93, -0.07, 31.35], [2.32, -0.07, 29.32], [0.95, -0.05, 27.25], [3.69, 5.74, 37.63], [2.32, 5.74, 35.53], [3.69, 5.74, 33.43], [2.32, 5.74, 31.35], [3.72, 5.74, 29.26], [2.34, 5.74, 27.32], [3.69, 1.87, 37.63], [2.32, 1.87, 35.53], [3.69, 1.87, 33.43], [2.32, 1.87, 31.37], [3.71, 1.87, 29.31], [2.33, 1.87, 27.38]], "largest_force_eV_per_A": 0.059}, "notes_on_the_results": {"warnings": ["LaCrO₃'s bare levels, and so the dipole, are those of its partly filled plane, and may be far from a real surface's. So may the line-up, where the crystals hardly bond.", "The joined cell has rearranged, moving an atom of O in LaCrO₃ by 2.0 Å, and another search could end elsewhere.", "The crystals have begun to react or mix, and the values include that. These atoms have lost at least half of their shortest bonds to their own crystal, and are bonded to the other: 1 O of LaCrO₃ (from Cr to Fe).", "Alone, the slab of LaCrO₃ has rearranged, moving an atom of O by 2.6 Å. Its bare levels are that slab's, and the work is measured against it."]}, "run_times": ["structure search with the learned potential PET-MAD and D3 (118 atoms): 266 s on 16 vCPUs (Intel Xeon).", "r²SCAN+rVV10 potentials and edges of a bulk crystal in our DFT code (20 atoms): 41 s on 16 vCPUs (Intel Xeon).", "HSE06 band edges of a bulk crystal in our DFT code (20 atoms): 23 s on 16 vCPUs (AMD EPYC).", "r²SCAN+rVV10 relaxation of a slab in our DFT code, 7 runs (48 to 118 atoms): 92 to 3,868 s each on 16 vCPUs (AMD EPYC, Intel Xeon).", "r²SCAN+rVV10 single point of a slab in our DFT code, 2 runs (118 atoms): 379 to 610 s each on 60 vCPUs (AMD EPYC, Intel Xeon).", "r²SCAN+rVV10 single point of a slab in our DFT code, 3 runs (48 to 70 atoms): 62 to 129 s each on 16 vCPUs (AMD EPYC)."]}